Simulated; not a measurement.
{"formula": "Sc10RuPd3", "space_group": "P6_3/mmc", "property": "orbital make-up of the electronic states", "method": {"name": "r²SCAN, with Löwdin's projections of the states", "program": "our DFT code", "known_error": "In our tests on 61 crystals, our DFT code and VASP agreed within 0.05 eV on a centre and 1 point on a share nine times in ten, but another choice of orbitals often changes a share by 10 to 60% of itself, and typically moves a centre by 0.1 eV, or by 0.3 for an early metal's d and 0.7 for a metal's p."}, "notes": ["Our DFT code projects the states on free atoms' orbitals, made orthogonal by Löwdin's method, and our own script averages over energy, so counts and shares are approximate.", "A shell's centre is the mean energy of the middle 80% of its filled states, over all its element's atoms, and its marks are the means around their 10% and 90% points. Its count includes its share of the bonds, so a formally empty shell has one too.", "Energies are from the Fermi level, and states are counted down to −12 eV, or −17 for Sc 3d. A shell may have gaps between its marks, so its centre is a mean and needn't be a level. Weight in a distant band can pull a mark far out, and the centre too.", "Densities of states are of both spins, and are converged to about 5%, except beside narrow peaks and in dips. Those at the Fermi level are averaged over about 0.1 eV, so beside a steep edge they take in its tail.", "The rest of the states lies in shells that aren't named, such as most elements' outer s, or in no orbital, as between the atoms. Most metals' empty p shells aren't projected on, so their neighbours' counts and shares take in part of that weight.", "The d shell of Sc is wide enough to take in part of the neighbours' states, so its weight in the filled states and at the Fermi level can be too high."], "caution": "The crystal's structure or ground state is in some doubt; see the notes after the results.", "values": {"filled_shells": {"Sc 3d": {"electrons_per_atom": 1.8, "centre_eV": -1.31, "lower_mark_eV": -3.4, "upper_mark_eV": -0.1}, "Ru 4d": {"electrons_per_atom": 7.7, "centre_eV": -2.56, "lower_mark_eV": -3.1, "upper_mark_eV": -1.6}, "Pd 4d": {"electrons_per_atom": 9.3, "centre_eV": -3.37, "lower_mark_eV": -4.0, "upper_mark_eV": -2.5}}, "states_at_the_fermi_level_per_eV_per_atom": 1.13, "mean_states_per_eV_per_atom_in_ranges_from_the_fermi_level": {"−1.5 to 0 eV": 0.79, "−0.3 to 0 eV": 1.24, "0 to 0.3 eV": 0.81, "0 to 1.5 eV": 1.06}, "shares_at_the_fermi_level_percent": {"Sc 3d": 77, "Ru 4d": 2, "Pd 4d": 2, "the rest": 20}, "states_at_the_fermi_level_per_eV_per_atom_of_its_element": {"Sc 3d": 1.21, "Ru 4d": 0.28, "Pd 4d": 0.086}}, "structure": {"cell": {"a": 8.682, "c": 8.822}, "sites": [["Sc", "2a", 0, 0, 0], ["Sc", "6h", 0.5414, 0.0828, 0.25], ["Sc", "12k", 0.2061, 0.4122, 0.0563], ["Ru", "2c", "1/3", "2/3", 0.25], ["Pd", "6h", 0.8814, 0.7628, 0.25]], "relaxed_in": "r²SCAN", "starting_structure": "a guess, made by putting other elements into another crystal's structure, and relaxing or resizing it with learned potentials"}, "ground_state": {"method": "r²SCAN", "program": "our DFT code", "energy_above_hull_meV_per_atom": 5, "magnetic_order": "ferromagnetic"}, "notes_on_the_results": {"notes": ["Within 1.5 eV of the Fermi level the density of states, per eV and atom and averaged over about 0.1 eV, is highest (1.71) at the upper end of that range. Within 1.5 eV of the Fermi level it is lowest (0.36) at −0.85 eV.", "The remaining notes are on the crystal's structure and ground state.", "DFT often gives a metal weak moments that the real one lacks, so this one's may not be real."]}, "run_times": {"this_property": ["Our DFT code, r²SCAN single point with density of states, 2 runs (28 atoms, 648-point k-mesh for the density of states, spin-polarised): 4.9 min (100 k-points) and 5.0 min (294 k-points) on 16 vCPUs (Intel Xeon)."]}}